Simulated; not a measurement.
{"series": "Thermal ALD on Mo(110) from MoH2Cp2", "what_changes": "the co-reactant", "about": "These values are gathered from the members' own records, and the series may have further members that aren't given here. A pair of members is compared in the methods that have both. The methods disagree on it if two put it in opposite orders, each by more than any stated margin, and it's otherwise too close to tell if one is within that margin. Signs are counted likewise. A percentage is null where the mean size is within the margin. Agreement between methods doesn't show that they're right.", "quantities": [{"quantity": "the lowest temperature at which the film grows, limited or not, in K", "methods_and_checks": ["Our own mean-field simulations of thermal ALD on one face of the film, every 25 °C from 50 to 650 °C, with rate constants from plane-wave DFT: rev-vdW-DF2's structures and vibrations, and each functional's single points. Doses are 10 Pa of the precursor for 2 s and 100 Pa of each co-reactant for 10 s. optB88-vdW is close kin to rev-vdW-DF2, and RPBE has no dispersion, which can give a molecule a false barrier to landing. The model has only the film's own surface and buries free carbon only where a quantity says so, so it can miss the decomposition that ends a real window. It assumes that by-products never return, so that an uphill cycle can run, that a dose of Si or B limits itself, and that just one layer of a compound film can react in a cycle, and mixes freely. It also assumes that H and a co-reactant's own species don't crowd the precursor's, though in DFT's layers they do. Many windows rest on that, so a note gives rev-vdW-DF2's value with shared crowding where it differs. Each cycle has its own list of steps, whose choice can change a carbon-bearing precursor's growth hundreds of times, and decide whether there is any. A full layer can jam, since a step's products need their whole size in it, which can give a false lack of growth. Growth can be very sensitive to those sizes: making one residue 7% smaller cut one cycle's a hundredfold, and giving fragments that differ only in H their own sizes, in place of one, moved some onsets by over 200 K, in several functionals alike. Growth counts as the film's where it's near its composition, the precursor doesn't go on depositing with its residues, and no one foreign solid stays favoured, with over one atom a nm² of its foreign elements on the face, through all the doses (in unlimited growth, the precursor's) of the last cycle, or of most of the last ones where they swing. One usually is after some dose, so a real film may be impure. Growth doesn't count as self-limited where a longer dose of the precursor, or of a co-reactant with Al or Zn, was found to raise the deposit steeply, to several layers. All four functionals put every checked deposition from a halide, a carbonyl or RuO4 too far uphill, by about half of its enthalpy's mean size, so a lack of growth, or etching, may be false even where they agree. This model missed our pass mark against published processes (70% of each outcome right, and temperatures within 50 K, better than guessing their median and 75% in order). So did an earlier version, whose cases guided its changes. It ran at its own doses, on flat faces, and is fitted to no case, but wasn't built blind to any. Growth counted, self-limited or not, at any temperature that the paper tried, unless one foreign solid stayed favoured. The figures are rev-vdW-DF2's. Its new cases are too few for a pass. Of 6 processes that grew the metal, it grew it in 3, but all of those are just old cases with one more dose. In 6 that grew an oxide or a nitride, it grew no metal, but nothing else either. For 7 precursors, its temperatures of decomposition were a mean 219 K from the published ones (42% of the absolute temperature; +162 K with its sign), or 120 K (23%; +40 K) if their carbon can become graphite, against 85 K for guessing their median. Many of the published ones are only upper bounds, and one is disputed. On the old cases, which are no test of the changes, it grew the metal in 19 of the 24 that did (RPBE in 4, and rev-vdW-DF2 in 2 if every adsorbate crowds every other), and wrongly in 3 of the 11 that didn't. It was off by 78 K (16%; +58 K) in 18 lowest reported temperatures of growth, against 47 K for guessing, and by 267 K (50%; +255 K) in 8 of decomposition, or 126 K (24%; +37 K) with graphite, against 86 K. Temperatures outside 50 to 650 °C count as those ends, and without graphite 9 of the 15 precursors didn't decompose below 650 °C. Most of the processes that grew the metal burn the ligands of Ru, Rh or Ir, and none confirms the model's growth from a chloride, or of a silicide or an aluminide. The model also missed our pass mark on published processes for Co, Cu, Ni, Pt, W and four nitrides, with no silicide or aluminide among them. They were listed beforehand, but the model was then changed after runs on closely related cycles, and a few weren't calculated. In rev-vdW-DF2 it grew the metal in 13 of 15 that did (7 if every adsorbate crowds every other, and 4 in RPBE), though two of those were only a Cu precursor's own decomposition. The count stayed at 13 until more of nitrogen's steps were added, which made it 14, but that came after these results had been seen, so the gain is no test. It grew the metal in just 2 of 12 more that had been set aside as poorer tests. It grew a conducting nitride in 2 of 10 that did, and only from 450 °C. Of 28 that gave an oxide, another nitride or nothing, it wrongly grew the conductor in 11 (4 with that crowding), and nothing in 14. With O₂ or O₃ as the only co-reactant, all 12 processes of Co, Cu, Ni and W really gave oxides, but it gave the metal in 7. It was off by a mean 122 K (23% of the absolute temperature; +89 K with its sign) in 11 lowest reported temperatures of growth, most of all on the nitrides, against 79 K for guessing their median. In 11 temperatures of decomposition, many only bounds and none on Cu or Ni, it was off by 264 K (51%; +264 K), or 135 K (26%; +84 K) with graphite, against 66 K. Those figures count as 650 °C the 2 that didn't grow below that, and the 7 that didn't decompose (1 with graphite)."], "members": [{"member": "(CH3)2NNH2", "note": "None up to 923 K in rev-vdW-DF2, r²SCAN+rVV10, optB88-vdW and RPBE. As the precursor lands, a ligand already lets go of much of its hold on the metal, so its binding includes that, and its first barriers aren't those of the whole molecule. Whether a search finds such a form is partly chance, and can make similar precursors' binding differ by over 2 eV. The precursor's carbon has no sink in the model's main runs, so any that stays shuts the face, and limits the growth by assumption. A lack of deposition by the precursor alone, or a window's upper end, is therefore no sign that it's stable. In the other limit, if its carbon can also become graphite with no barrier, which may be too easy, the precursor alone first goes on depositing at 75 °C in rev-vdW-DF2. Only bare C atoms and chains become graphite, so any other fragments can jam the face, and delay that by over 100 K."}, {"member": "(CH3)3CNH2", "note": "None up to 923 K in rev-vdW-DF2, r²SCAN+rVV10, optB88-vdW and RPBE. As the precursor lands, a ligand already lets go of much of its hold on the metal, so its binding includes that, and its first barriers aren't those of the whole molecule. Whether a search finds such a form is partly chance, and can make similar precursors' binding differ by over 2 eV. The precursor's carbon has no sink in the model's main runs, so any that stays shuts the face, and limits the growth by assumption. A lack of deposition by the precursor alone, or a window's upper end, is therefore no sign that it's stable. In the other limit, if its carbon can also become graphite with no barrier, which may be too easy, the precursor alone first goes on depositing at 75 °C in rev-vdW-DF2. Only bare C atoms and chains become graphite, so any other fragments can jam the face, and delay that by over 100 K."}, {"member": "CH3CH(CH3)OH", "note": "None up to 923 K in rev-vdW-DF2, r²SCAN+rVV10, optB88-vdW and RPBE. As the precursor lands, a ligand already lets go of much of its hold on the metal, so its binding includes that, and its first barriers aren't those of the whole molecule. Whether a search finds such a form is partly chance, and can make similar precursors' binding differ by over 2 eV. The precursor's carbon has no sink in the model's main runs, so any that stays shuts the face, and limits the growth by assumption. A lack of deposition by the precursor alone, or a window's upper end, is therefore no sign that it's stable. In the other limit, if its carbon can also become graphite with no barrier, which may be too easy, the precursor alone first goes on depositing at 75 °C in rev-vdW-DF2. Only bare C atoms and chains become graphite, so any other fragments can jam the face, and delay that by over 100 K."}, {"member": "CH3CH2I and then H2", "note": "None up to 923 K in rev-vdW-DF2, r²SCAN+rVV10, optB88-vdW and RPBE. The cycles already deposit from 898 K in optB88-vdW (solid MoC) and 748 K in RPBE (solid Mo2C), and only the favouring of that solid keeps this from counting. How much of it would form wasn't calculated. As the precursor lands, a ligand already lets go of much of its hold on the metal, so its binding includes that, and its first barriers aren't those of the whole molecule. Whether a search finds such a form is partly chance, and can make similar precursors' binding differ by over 2 eV. The precursor's carbon has no sink in the model's main runs, so any that stays shuts the face, and limits the growth by assumption. A lack of deposition by the precursor alone, or a window's upper end, is therefore no sign that it's stable. In the other limit, if its carbon can also become graphite with no barrier, which may be too easy, the precursor alone first goes on depositing at 75 °C in rev-vdW-DF2. Only bare C atoms and chains become graphite, so any other fragments can jam the face, and delay that by over 100 K."}, {"member": "CH3CH2OH", "note": "None up to 923 K in rev-vdW-DF2, r²SCAN+rVV10, optB88-vdW and RPBE. As the precursor lands, a ligand already lets go of much of its hold on the metal, so its binding includes that, and its first barriers aren't those of the whole molecule. Whether a search finds such a form is partly chance, and can make similar precursors' binding differ by over 2 eV. The precursor's carbon has no sink in the model's main runs, so any that stays shuts the face, and limits the growth by assumption. A lack of deposition by the precursor alone, or a window's upper end, is therefore no sign that it's stable. In the other limit, if its carbon can also become graphite with no barrier, which may be too easy, the precursor alone first goes on depositing at 75 °C in rev-vdW-DF2. Only bare C atoms and chains become graphite, so any other fragments can jam the face, and delay that by over 100 K."}, {"member": "CH3OH", "note": "None up to 923 K in rev-vdW-DF2, r²SCAN+rVV10, optB88-vdW and RPBE. As the precursor lands, a ligand already lets go of much of its hold on the metal, so its binding includes that, and its first barriers aren't those of the whole molecule. Whether a search finds such a form is partly chance, and can make similar precursors' binding differ by over 2 eV. The precursor's carbon has no sink in the model's main runs, so any that stays shuts the face, and limits the growth by assumption. A lack of deposition by the precursor alone, or a window's upper end, is therefore no sign that it's stable. In the other limit, if its carbon can also become graphite with no barrier, which may be too easy, the precursor alone first goes on depositing at 75 °C in rev-vdW-DF2. Only bare C atoms and chains become graphite, so any other fragments can jam the face, and delay that by over 100 K."}, {"member": "H2", "note": "None up to 923 K in rev-vdW-DF2, r²SCAN+rVV10, optB88-vdW and RPBE. The cycles already deposit from 898 K in optB88-vdW (solid MoC) and 748 K in RPBE (solid Mo2C), and only the favouring of that solid keeps this from counting. How much of it would form wasn't calculated. As the precursor lands, a ligand already lets go of much of its hold on the metal, so its binding includes that, and its first barriers aren't those of the whole molecule. Whether a search finds such a form is partly chance, and can make similar precursors' binding differ by over 2 eV. The precursor's carbon has no sink in the model's main runs, so any that stays shuts the face, and limits the growth by assumption. A lack of deposition by the precursor alone, or a window's upper end, is therefore no sign that it's stable. In the other limit, if its carbon can also become graphite with no barrier, which may be too easy, the precursor alone first goes on depositing at 75 °C in rev-vdW-DF2. Only bare C atoms and chains become graphite, so any other fragments can jam the face, and delay that by over 100 K."}, {"member": "H2O", "note": "With shared crowding, none. The cycles already deposit from 648 K in rev-vdW-DF2 (solid MoC), 673 K in r²SCAN+rVV10 (solid MoC), 648 K in optB88-vdW (solid MoC) and 698 K in RPBE (solid Mo2C), and only the favouring of that solid keeps this from counting. How much of it would form wasn't calculated. As the precursor lands, a ligand already lets go of much of its hold on the metal, so its binding includes that, and its first barriers aren't those of the whole molecule. Whether a search finds such a form is partly chance, and can make similar precursors' binding differ by over 2 eV. The precursor's carbon has no sink in the model's main runs, so any that stays shuts the face, and limits the growth by assumption. A lack of deposition by the precursor alone, or a window's upper end, is therefore no sign that it's stable. In the other limit, if its carbon can also become graphite with no barrier, which may be too easy, the precursor alone first goes on depositing at 75 °C in rev-vdW-DF2. Only bare C atoms and chains become graphite, so any other fragments can jam the face, and delay that by over 100 K. Near or below the simulated amounts of O*, DFT's layers rebuild the face or react, so their saturation is unsure, and a real face may go on reacting.", "rev-vdW-DF2": 723.0, "r²SCAN+rVV10": 748.0, "optB88-vdW": 723.0, "RPBE": 798.0}, {"member": "H2O2", "note": "With shared crowding, none. The cycles already deposit from 473 K in rev-vdW-DF2 (solid MoO2), 498 K in r²SCAN+rVV10 (solid MoO2), 473 K in optB88-vdW (solid MoO2) and 448 K in RPBE (solid Mo4O11), and only the favouring of that solid keeps this from counting. How much of it would form wasn't calculated. At 400 °C rev-vdW-DF2 favours solid C after MoH2Cp2, by 1.32 eV an atom; and MoO2 after H2O2, by 1.44 eV an atom. The model keeps such atoms on top, for another dose to remove, so a real film may be less pure, or that solid. As the precursor lands, a ligand already lets go of much of its hold on the metal, so its binding includes that, and its first barriers aren't those of the whole molecule. Whether a search finds such a form is partly chance, and can make similar precursors' binding differ by over 2 eV. The precursor's carbon has no sink in the model's main runs, so any that stays shuts the face, and limits the growth by assumption. A lack of deposition by the precursor alone, or a window's upper end, is therefore no sign that it's stable. In the other limit, if its carbon can also become graphite with no barrier, which may be too easy, the precursor alone first goes on depositing at 75 °C in rev-vdW-DF2. Only bare C atoms and chains become graphite, so any other fragments can jam the face, and delay that by over 100 K. Near or below the simulated amounts of O*, DFT's layers rebuild the face or react, so their saturation is unsure, and a real face may go on reacting.", "rev-vdW-DF2": 648.0, "r²SCAN+rVV10": 698.0, "optB88-vdW": 673.0, "RPBE": 573.0}, {"member": "HCHO", "note": "None up to 923 K in rev-vdW-DF2, r²SCAN+rVV10, optB88-vdW and RPBE. In rev-vdW-DF2 and optB88-vdW it may lie at a temperature above 673 K whose equations couldn't be integrated. The cycles already deposit from 798 K in rev-vdW-DF2 (solid C), 848 K in r²SCAN+rVV10 (solid C) and 773 K in optB88-vdW (solid C), and only the favouring of that solid keeps this from counting. How much of it would form wasn't calculated. As the precursor lands, a ligand already lets go of much of its hold on the metal, so its binding includes that, and its first barriers aren't those of the whole molecule. Whether a search finds such a form is partly chance, and can make similar precursors' binding differ by over 2 eV. The precursor's carbon has no sink in the model's main runs, so any that stays shuts the face, and limits the growth by assumption. A lack of deposition by the precursor alone, or a window's upper end, is therefore no sign that it's stable. In the other limit, if its carbon can also become graphite with no barrier, which may be too easy, the precursor alone first goes on depositing at 75 °C in rev-vdW-DF2. Only bare C atoms and chains become graphite, so any other fragments can jam the face, and delay that by over 100 K. In rev-vdW-DF2 the equations couldn't be integrated at some temperatures up to 400 °C, which count as giving no growth. Near or below the simulated amounts of C* and O*, DFT's layers rebuild the face or react, so their saturation is unsure, and a real face may go on reacting."}, {"member": "HCOOH", "note": "With shared crowding, none. The cycles already deposit from 723 K in rev-vdW-DF2 (solid C), 748 K in r²SCAN+rVV10 (solid C) and 648 K in RPBE (solid Mo2C), and only the favouring of that solid keeps this from counting. How much of it would form wasn't calculated. As the precursor lands, a ligand already lets go of much of its hold on the metal, so its binding includes that, and its first barriers aren't those of the whole molecule. Whether a search finds such a form is partly chance, and can make similar precursors' binding differ by over 2 eV. The precursor's carbon has no sink in the model's main runs, so any that stays shuts the face, and limits the growth by assumption. A lack of deposition by the precursor alone, or a window's upper end, is therefore no sign that it's stable. In the other limit, if its carbon can also become graphite with no barrier, which may be too easy, the precursor alone first goes on depositing at 75 °C in rev-vdW-DF2. Only bare C atoms and chains become graphite, so any other fragments can jam the face, and delay that by over 100 K.", "rev-vdW-DF2": 748.0, "r²SCAN+rVV10": 798.0, "optB88-vdW": 773.0, "RPBE": 673.0}, {"member": "HI and then H2", "note": "None up to 923 K in rev-vdW-DF2, r²SCAN+rVV10, optB88-vdW and RPBE. The cycles already deposit from 898 K in optB88-vdW (solid MoC) and 748 K in RPBE (solid Mo2C), and only the favouring of that solid keeps this from counting. How much of it would form wasn't calculated. As the precursor lands, a ligand already lets go of much of its hold on the metal, so its binding includes that, and its first barriers aren't those of the whole molecule. Whether a search finds such a form is partly chance, and can make similar precursors' binding differ by over 2 eV. The precursor's carbon has no sink in the model's main runs, so any that stays shuts the face, and limits the growth by assumption. A lack of deposition by the precursor alone, or a window's upper end, is therefore no sign that it's stable. In the other limit, if its carbon can also become graphite with no barrier, which may be too easy, the precursor alone first goes on depositing at 75 °C in rev-vdW-DF2. Only bare C atoms and chains become graphite, so any other fragments can jam the face, and delay that by over 100 K."}, {"member": "N2H4", "note": "None up to 923 K in rev-vdW-DF2, r²SCAN+rVV10, optB88-vdW and RPBE. With shared crowding, 873 K. The cycles already deposit from 648 K in rev-vdW-DF2 (solid C), 673 K in r²SCAN+rVV10 (solid C), 648 K in optB88-vdW (solid C) and 798 K in RPBE (solid Mo2C), and only the favouring of that solid keeps this from counting. How much of it would form wasn't calculated. As the precursor lands, a ligand already lets go of much of its hold on the metal, so its binding includes that, and its first barriers aren't those of the whole molecule. Whether a search finds such a form is partly chance, and can make similar precursors' binding differ by over 2 eV. The precursor's carbon has no sink in the model's main runs, so any that stays shuts the face, and limits the growth by assumption. A lack of deposition by the precursor alone, or a window's upper end, is therefore no sign that it's stable. In the other limit, if its carbon can also become graphite with no barrier, which may be too easy, the precursor alone first goes on depositing at 75 °C in rev-vdW-DF2. Only bare C atoms and chains become graphite, so any other fragments can jam the face, and delay that by over 100 K. Near or below the simulated amounts of NH* and N*, DFT's layers rebuild the face or react, so their saturation is unsure, and a real face may go on reacting."}, {"member": "N2O", "note": "With shared crowding, none. The cycles already deposit from 473 K in rev-vdW-DF2 (solid MoO2), 498 K in r²SCAN+rVV10 (solid MoO2), 473 K in optB88-vdW (solid MoO2) and 473 K in RPBE (solid Mo4O11), and only the favouring of that solid keeps this from counting. How much of it would form wasn't calculated. At 400 °C rev-vdW-DF2 favours solid C after MoH2Cp2, by 1.32 eV an atom; and MoO2 after N2O, by 1.63 eV an atom. The model keeps such atoms on top, for another dose to remove, so a real film may be less pure, or that solid. As the precursor lands, a ligand already lets go of much of its hold on the metal, so its binding includes that, and its first barriers aren't those of the whole molecule. Whether a search finds such a form is partly chance, and can make similar precursors' binding differ by over 2 eV. The precursor's carbon has no sink in the model's main runs, so any that stays shuts the face, and limits the growth by assumption. A lack of deposition by the precursor alone, or a window's upper end, is therefore no sign that it's stable. In the other limit, if its carbon can also become graphite with no barrier, which may be too easy, the precursor alone first goes on depositing at 75 °C in rev-vdW-DF2. Only bare C atoms and chains become graphite, so any other fragments can jam the face, and delay that by over 100 K. Near or below the simulated amounts of O*, DFT's layers rebuild the face or react, so their saturation is unsure, and a real face may go on reacting.", "rev-vdW-DF2": 648.0, "r²SCAN+rVV10": 698.0, "optB88-vdW": 673.0, "RPBE": 573.0}, {"member": "NH3", "note": "None up to 923 K in rev-vdW-DF2, r²SCAN+rVV10, optB88-vdW and RPBE. The cycles already deposit from 923 K in rev-vdW-DF2 (solid MoC) and 848 K in optB88-vdW (solid C), and only the favouring of that solid keeps this from counting. How much of it would form wasn't calculated. As the precursor lands, a ligand already lets go of much of its hold on the metal, so its binding includes that, and its first barriers aren't those of the whole molecule. Whether a search finds such a form is partly chance, and can make similar precursors' binding differ by over 2 eV. The precursor's carbon has no sink in the model's main runs, so any that stays shuts the face, and limits the growth by assumption. A lack of deposition by the precursor alone, or a window's upper end, is therefore no sign that it's stable. In the other limit, if its carbon can also become graphite with no barrier, which may be too easy, the precursor alone first goes on depositing at 75 °C in rev-vdW-DF2. Only bare C atoms and chains become graphite, so any other fragments can jam the face, and delay that by over 100 K."}, {"member": "NH3 and then H2", "note": "None up to 923 K in rev-vdW-DF2, r²SCAN+rVV10, optB88-vdW and RPBE. The cycles already deposit from 898 K in rev-vdW-DF2 (solid MoC), 823 K in optB88-vdW (solid C) and 748 K in RPBE (solid Mo2C), and only the favouring of that solid keeps this from counting. How much of it would form wasn't calculated. As the precursor lands, a ligand already lets go of much of its hold on the metal, so its binding includes that, and its first barriers aren't those of the whole molecule. Whether a search finds such a form is partly chance, and can make similar precursors' binding differ by over 2 eV. The precursor's carbon has no sink in the model's main runs, so any that stays shuts the face, and limits the growth by assumption. A lack of deposition by the precursor alone, or a window's upper end, is therefore no sign that it's stable. In the other limit, if its carbon can also become graphite with no barrier, which may be too easy, the precursor alone first goes on depositing at 75 °C in rev-vdW-DF2. Only bare C atoms and chains become graphite, so any other fragments can jam the face, and delay that by over 100 K."}, {"member": "O2", "note": "With shared crowding, none. The cycles already deposit from 473 K in rev-vdW-DF2 (solid MoO2), 498 K in r²SCAN+rVV10 (solid MoO2), 473 K in optB88-vdW (solid MoO2) and 473 K in RPBE (solid Mo4O11), and only the favouring of that solid keeps this from counting. How much of it would form wasn't calculated. At 400 °C rev-vdW-DF2 favours solid C after MoH2Cp2, by 1.32 eV an atom; and MoO2 after O2, by 1.51 eV an atom. The model keeps such atoms on top, for another dose to remove, so a real film may be less pure, or that solid. With O2 or O3 alone, all 12 checked published processes of Co, Cu, Ni and W gave oxides, which can't grow in these cycles, so the growth of metallic Mo is probably false. As the precursor lands, a ligand already lets go of much of its hold on the metal, so its binding includes that, and its first barriers aren't those of the whole molecule. Whether a search finds such a form is partly chance, and can make similar precursors' binding differ by over 2 eV. The precursor's carbon has no sink in the model's main runs, so any that stays shuts the face, and limits the growth by assumption. A lack of deposition by the precursor alone, or a window's upper end, is therefore no sign that it's stable. In the other limit, if its carbon can also become graphite with no barrier, which may be too easy, the precursor alone first goes on depositing at 75 °C in rev-vdW-DF2. Only bare C atoms and chains become graphite, so any other fragments can jam the face, and delay that by over 100 K. Near or below the simulated amounts of O*, DFT's layers rebuild the face or react, so their saturation is unsure, and a real face may go on reacting.", "rev-vdW-DF2": 648.0, "r²SCAN+rVV10": 698.0, "optB88-vdW": 673.0, "RPBE": 573.0}, {"member": "O2 and then CH3OH", "note": "With shared crowding, none. The cycles already deposit from 373 K in rev-vdW-DF2 (solid Mo2C), 373 K in r²SCAN+rVV10 (solid MoO2), 398 K in optB88-vdW (solid MoO2) and 373 K in RPBE (solid MoO2), and only the favouring of that solid keeps this from counting. How much of it would form wasn't calculated. At 275 °C rev-vdW-DF2 favours solid C after MoH2Cp2, by 1.05 eV an atom; and MoO2 after O2, by 1.62 eV an atom; and MoC after CH3OH, by 0.34 eV an atom. The model keeps such atoms on top, for another dose to remove, so a real film may be less pure, or that solid. As the precursor lands, a ligand already lets go of much of its hold on the metal, so its binding includes that, and its first barriers aren't those of the whole molecule. Whether a search finds such a form is partly chance, and can make similar precursors' binding differ by over 2 eV. The precursor's carbon has no sink in the model's main runs, so any that stays shuts the face, and limits the growth by assumption. A lack of deposition by the precursor alone, or a window's upper end, is therefore no sign that it's stable. In the other limit, if its carbon can also become graphite with no barrier, which may be too easy, the precursor alone first goes on depositing at 75 °C in rev-vdW-DF2. Only bare C atoms and chains become graphite, so any other fragments can jam the face, and delay that by over 100 K. At 75 °C in rev-vdW-DF2, where no growth is given, Mo starts to deposit within 200 more cycles, though perhaps not as the pure film. A functional was run so long at one temperature at most, so growth may start late at others too. At 100 °C in rev-vdW-DF2; 100 to 125 °C in r²SCAN+rVV10; 100 °C in optB88-vdW the cycles don't settle, but swing, and their mean is given. Such swings need the model's uniform layer, and may not be real. Near or below the simulated amounts of O*, DFT's layers rebuild the face or react, so their saturation is unsure, and a real face may go on reacting.", "rev-vdW-DF2": 398.0, "r²SCAN+rVV10": 798.0, "optB88-vdW": 498.0, "RPBE": 398.0}, {"member": "O2 and then H2", "note": "With shared crowding, none. The cycles already deposit from 473 K in rev-vdW-DF2 (solid MoO2), 373 K in r²SCAN+rVV10 (solid MoO2), 473 K in optB88-vdW (solid MoO2) and 448 K in RPBE (solid Mo4O11), and only the favouring of that solid keeps this from counting. How much of it would form wasn't calculated. At 400 °C rev-vdW-DF2 favours solid C after MoH2Cp2, by 1.32 eV an atom; and MoO2 after O2, by 1.51 eV an atom; and MoO2 after H2, by 0.09 eV an atom. The model keeps such atoms on top, for another dose to remove, so a real film may be less pure, or that solid. As the precursor lands, a ligand already lets go of much of its hold on the metal, so its binding includes that, and its first barriers aren't those of the whole molecule. Whether a search finds such a form is partly chance, and can make similar precursors' binding differ by over 2 eV. The precursor's carbon has no sink in the model's main runs, so any that stays shuts the face, and limits the growth by assumption. A lack of deposition by the precursor alone, or a window's upper end, is therefore no sign that it's stable. In the other limit, if its carbon can also become graphite with no barrier, which may be too easy, the precursor alone first goes on depositing at 75 °C in rev-vdW-DF2. Only bare C atoms and chains become graphite, so any other fragments can jam the face, and delay that by over 100 K. At 125 °C in r²SCAN+rVV10 the cycles don't settle, but swing, and their mean is given. Such swings need the model's uniform layer, and may not be real. Near or below the simulated amounts of O*, DFT's layers rebuild the face or react, so their saturation is unsure, and a real face may go on reacting.", "rev-vdW-DF2": 648.0, "r²SCAN+rVV10": 698.0, "optB88-vdW": 673.0, "RPBE": 573.0}, {"member": "O2 and then NH3", "note": "With shared crowding, none. The cycles already deposit from 473 K in rev-vdW-DF2 (solid MoO2), 373 K in r²SCAN+rVV10 (solid MoO2), 473 K in optB88-vdW (solid MoO2) and 473 K in RPBE (solid Mo4O11), and only the favouring of that solid keeps this from counting. How much of it would form wasn't calculated. At 400 °C rev-vdW-DF2 favours solid C after MoH2Cp2, by 1.32 eV an atom; and MoO2 after O2, by 1.51 eV an atom; and MoO2 after NH3, by 1.24 eV an atom. The model keeps such atoms on top, for another dose to remove, so a real film may be less pure, or that solid. As the precursor lands, a ligand already lets go of much of its hold on the metal, so its binding includes that, and its first barriers aren't those of the whole molecule. Whether a search finds such a form is partly chance, and can make similar precursors' binding differ by over 2 eV. The precursor's carbon has no sink in the model's main runs, so any that stays shuts the face, and limits the growth by assumption. A lack of deposition by the precursor alone, or a window's upper end, is therefore no sign that it's stable. In the other limit, if its carbon can also become graphite with no barrier, which may be too easy, the precursor alone first goes on depositing at 75 °C in rev-vdW-DF2. Only bare C atoms and chains become graphite, so any other fragments can jam the face, and delay that by over 100 K. At 100 °C in r²SCAN+rVV10 the cycles don't settle, but swing, and their mean is given. Such swings need the model's uniform layer, and may not be real. Near or below the simulated amounts of O*, DFT's layers rebuild the face or react, so their saturation is unsure, and a real face may go on reacting.", "rev-vdW-DF2": 648.0, "r²SCAN+rVV10": 698.0, "optB88-vdW": 673.0, "RPBE": 573.0}, {"member": "O3", "note": "With shared crowding, none. The cycles already deposit from 473 K in rev-vdW-DF2 (solid MoO2), 498 K in r²SCAN+rVV10 (solid MoO2), 473 K in optB88-vdW (solid MoO2) and 473 K in RPBE (solid Mo4O11), and only the favouring of that solid keeps this from counting. How much of it would form wasn't calculated. At 400 °C rev-vdW-DF2 favours solid C after MoH2Cp2, by 1.32 eV an atom; and MoO2 after O3, by 1.65 eV an atom. The model keeps such atoms on top, for another dose to remove, so a real film may be less pure, or that solid. With O2 or O3 alone, all 12 checked published processes of Co, Cu, Ni and W gave oxides, which can't grow in these cycles, so the growth of metallic Mo is probably false. As the precursor lands, a ligand already lets go of much of its hold on the metal, so its binding includes that, and its first barriers aren't those of the whole molecule. Whether a search finds such a form is partly chance, and can make similar precursors' binding differ by over 2 eV. The precursor's carbon has no sink in the model's main runs, so any that stays shuts the face, and limits the growth by assumption. A lack of deposition by the precursor alone, or a window's upper end, is therefore no sign that it's stable. In the other limit, if its carbon can also become graphite with no barrier, which may be too easy, the precursor alone first goes on depositing at 75 °C in rev-vdW-DF2. Only bare C atoms and chains become graphite, so any other fragments can jam the face, and delay that by over 100 K. Near or below the simulated amounts of O*, DFT's layers rebuild the face or react, so their saturation is unsure, and a real face may go on reacting.", "rev-vdW-DF2": 648.0, "r²SCAN+rVV10": 698.0, "optB88-vdW": 673.0, "RPBE": 573.0}, {"member": "O3 and then H2", "note": "With shared crowding, none. The cycles already deposit from 473 K in rev-vdW-DF2 (solid MoO2), 373 K in r²SCAN+rVV10 (solid MoO2), 473 K in optB88-vdW (solid MoO2) and 448 K in RPBE (solid Mo4O11), and only the favouring of that solid keeps this from counting. How much of it would form wasn't calculated. At 400 °C rev-vdW-DF2 favours solid C after MoH2Cp2, by 1.32 eV an atom; and MoO2 after O3, by 1.65 eV an atom; and MoO2 after H2, by 0.09 eV an atom. The model keeps such atoms on top, for another dose to remove, so a real film may be less pure, or that solid. As the precursor lands, a ligand already lets go of much of its hold on the metal, so its binding includes that, and its first barriers aren't those of the whole molecule. Whether a search finds such a form is partly chance, and can make similar precursors' binding differ by over 2 eV. The precursor's carbon has no sink in the model's main runs, so any that stays shuts the face, and limits the growth by assumption. A lack of deposition by the precursor alone, or a window's upper end, is therefore no sign that it's stable. In the other limit, if its carbon can also become graphite with no barrier, which may be too easy, the precursor alone first goes on depositing at 75 °C in rev-vdW-DF2. Only bare C atoms and chains become graphite, so any other fragments can jam the face, and delay that by over 100 K. At 125 °C in r²SCAN+rVV10 the cycles don't settle, but swing, and their mean is given. Such swings need the model's uniform layer, and may not be real. Near or below the simulated amounts of O*, DFT's layers rebuild the face or react, so their saturation is unsure, and a real face may go on reacting.", "rev-vdW-DF2": 648.0, "r²SCAN+rVV10": 698.0, "optB88-vdW": 673.0, "RPBE": 573.0}, {"member": "chd", "note": "None up to 923 K in rev-vdW-DF2, r²SCAN+rVV10, optB88-vdW and RPBE. As the precursor lands, a ligand already lets go of much of its hold on the metal, so its binding includes that, and its first barriers aren't those of the whole molecule. Whether a search finds such a form is partly chance, and can make similar precursors' binding differ by over 2 eV. The precursor's carbon has no sink in the model's main runs, so any that stays shuts the face, and limits the growth by assumption. A lack of deposition by the precursor alone, or a window's upper end, is therefore no sign that it's stable. In the other limit, if its carbon can also become graphite with no barrier, which may be too easy, the precursor alone first goes on depositing at 75 °C in rev-vdW-DF2. Only bare C atoms and chains become graphite, so any other fragments can jam the face, and delay that by over 100 K."}], "agreement": {"margin": 25.0, "all methods but RPBE": {"on_each_member's_sign": {"agree": 10, "disagree": 0}, "on_each_pair's_order": {"agree": 14, "disagree": 8, "too_close_to_tell": 23}}, "all methods": {"on_each_member's_sign": {"agree": 10, "disagree": 0}, "on_each_pair's_order": {"agree": 14, "disagree": 9, "too_close_to_tell": 22}}, "r²SCAN+rVV10 against rev-vdW-DF2": {"on_each_member's_sign": {"agree": 10, "disagree": 0}, "on_each_pair's_order": {"agree": 14, "disagree": 8, "too_close_to_tell": 23}, "mean_difference": 82.5, "mean_absolute_difference_as_percent_of_the_mean_size": 12.9, "mean_absolute_difference_in_changes_between_members_as_percent_of_their_mean_size": 91.8}, "optB88-vdW against rev-vdW-DF2": {"on_each_member's_sign": {"agree": 10, "disagree": 0}, "on_each_pair's_order": {"agree": 23, "disagree": 0, "too_close_to_tell": 22}, "mean_difference": 30.0, "mean_absolute_difference_as_percent_of_the_mean_size": 4.7, "mean_absolute_difference_in_changes_between_members_as_percent_of_their_mean_size": 24.5}, "RPBE against rev-vdW-DF2": {"on_each_member's_sign": {"agree": 10, "disagree": 0}, "on_each_pair's_order": {"agree": 23, "disagree": 0, "too_close_to_tell": 22}, "mean_difference": -52.5, "mean_absolute_difference_as_percent_of_the_mean_size": 10.5, "mean_absolute_difference_in_changes_between_members_as_percent_of_their_mean_size": 51.0}}}, {"quantity": "the width of the film's window of self-limited growth up to 400 °C, in K (25 for each temperature in it)", "methods_and_checks": ["Our own mean-field simulations of thermal ALD on one face of the film, every 25 °C from 50 to 650 °C, with rate constants from plane-wave DFT: rev-vdW-DF2's structures and vibrations, and each functional's single points. Doses are 10 Pa of the precursor for 2 s and 100 Pa of each co-reactant for 10 s. optB88-vdW is close kin to rev-vdW-DF2, and RPBE has no dispersion, which can give a molecule a false barrier to landing. The model has only the film's own surface and buries free carbon only where a quantity says so, so it can miss the decomposition that ends a real window. It assumes that by-products never return, so that an uphill cycle can run, that a dose of Si or B limits itself, and that just one layer of a compound film can react in a cycle, and mixes freely. It also assumes that H and a co-reactant's own species don't crowd the precursor's, though in DFT's layers they do. Many windows rest on that, so a note gives rev-vdW-DF2's value with shared crowding where it differs. Each cycle has its own list of steps, whose choice can change a carbon-bearing precursor's growth hundreds of times, and decide whether there is any. A full layer can jam, since a step's products need their whole size in it, which can give a false lack of growth. Growth can be very sensitive to those sizes: making one residue 7% smaller cut one cycle's a hundredfold, and giving fragments that differ only in H their own sizes, in place of one, moved some onsets by over 200 K, in several functionals alike. Growth counts as the film's where it's near its composition, the precursor doesn't go on depositing with its residues, and no one foreign solid stays favoured, with over one atom a nm² of its foreign elements on the face, through all the doses (in unlimited growth, the precursor's) of the last cycle, or of most of the last ones where they swing. One usually is after some dose, so a real film may be impure. Growth doesn't count as self-limited where a longer dose of the precursor, or of a co-reactant with Al or Zn, was found to raise the deposit steeply, to several layers. All four functionals put every checked deposition from a halide, a carbonyl or RuO4 too far uphill, by about half of its enthalpy's mean size, so a lack of growth, or etching, may be false even where they agree. This model missed our pass mark against published processes (70% of each outcome right, and temperatures within 50 K, better than guessing their median and 75% in order). So did an earlier version, whose cases guided its changes. It ran at its own doses, on flat faces, and is fitted to no case, but wasn't built blind to any. Growth counted, self-limited or not, at any temperature that the paper tried, unless one foreign solid stayed favoured. The figures are rev-vdW-DF2's. Its new cases are too few for a pass. Of 6 processes that grew the metal, it grew it in 3, but all of those are just old cases with one more dose. In 6 that grew an oxide or a nitride, it grew no metal, but nothing else either. For 7 precursors, its temperatures of decomposition were a mean 219 K from the published ones (42% of the absolute temperature; +162 K with its sign), or 120 K (23%; +40 K) if their carbon can become graphite, against 85 K for guessing their median. Many of the published ones are only upper bounds, and one is disputed. On the old cases, which are no test of the changes, it grew the metal in 19 of the 24 that did (RPBE in 4, and rev-vdW-DF2 in 2 if every adsorbate crowds every other), and wrongly in 3 of the 11 that didn't. It was off by 78 K (16%; +58 K) in 18 lowest reported temperatures of growth, against 47 K for guessing, and by 267 K (50%; +255 K) in 8 of decomposition, or 126 K (24%; +37 K) with graphite, against 86 K. Temperatures outside 50 to 650 °C count as those ends, and without graphite 9 of the 15 precursors didn't decompose below 650 °C. Most of the processes that grew the metal burn the ligands of Ru, Rh or Ir, and none confirms the model's growth from a chloride, or of a silicide or an aluminide. The model also missed our pass mark on published processes for Co, Cu, Ni, Pt, W and four nitrides, with no silicide or aluminide among them. They were listed beforehand, but the model was then changed after runs on closely related cycles, and a few weren't calculated. In rev-vdW-DF2 it grew the metal in 13 of 15 that did (7 if every adsorbate crowds every other, and 4 in RPBE), though two of those were only a Cu precursor's own decomposition. The count stayed at 13 until more of nitrogen's steps were added, which made it 14, but that came after these results had been seen, so the gain is no test. It grew the metal in just 2 of 12 more that had been set aside as poorer tests. It grew a conducting nitride in 2 of 10 that did, and only from 450 °C. Of 28 that gave an oxide, another nitride or nothing, it wrongly grew the conductor in 11 (4 with that crowding), and nothing in 14. With O₂ or O₃ as the only co-reactant, all 12 processes of Co, Cu, Ni and W really gave oxides, but it gave the metal in 7. It was off by a mean 122 K (23% of the absolute temperature; +89 K with its sign) in 11 lowest reported temperatures of growth, most of all on the nitrides, against 79 K for guessing their median. In 11 temperatures of decomposition, many only bounds and none on Cu or Ni, it was off by 264 K (51%; +264 K), or 135 K (26%; +84 K) with graphite, against 66 K. Those figures count as 650 °C the 2 that didn't grow below that, and the 7 that didn't decompose (1 with graphite)."], "members": [{"member": "(CH3)2NNH2", "note": "As the precursor lands, a ligand already lets go of much of its hold on the metal, so its binding includes that, and its first barriers aren't those of the whole molecule. Whether a search finds such a form is partly chance, and can make similar precursors' binding differ by over 2 eV. The precursor's carbon has no sink in the model's main runs, so any that stays shuts the face, and limits the growth by assumption. A lack of deposition by the precursor alone, or a window's upper end, is therefore no sign that it's stable. In the other limit, if its carbon can also become graphite with no barrier, which may be too easy, the precursor alone first goes on depositing at 75 °C in rev-vdW-DF2. Only bare C atoms and chains become graphite, so any other fragments can jam the face, and delay that by over 100 K.", "rev-vdW-DF2": 0.0, "r²SCAN+rVV10": 0.0, "optB88-vdW": 0.0, "RPBE": 0.0}, {"member": "(CH3)3CNH2", "note": "As the precursor lands, a ligand already lets go of much of its hold on the metal, so its binding includes that, and its first barriers aren't those of the whole molecule. Whether a search finds such a form is partly chance, and can make similar precursors' binding differ by over 2 eV. The precursor's carbon has no sink in the model's main runs, so any that stays shuts the face, and limits the growth by assumption. A lack of deposition by the precursor alone, or a window's upper end, is therefore no sign that it's stable. In the other limit, if its carbon can also become graphite with no barrier, which may be too easy, the precursor alone first goes on depositing at 75 °C in rev-vdW-DF2. Only bare C atoms and chains become graphite, so any other fragments can jam the face, and delay that by over 100 K.", "rev-vdW-DF2": 0.0, "r²SCAN+rVV10": 0.0, "optB88-vdW": 0.0, "RPBE": 0.0}, {"member": "CH3CH(CH3)OH", "note": "As the precursor lands, a ligand already lets go of much of its hold on the metal, so its binding includes that, and its first barriers aren't those of the whole molecule. Whether a search finds such a form is partly chance, and can make similar precursors' binding differ by over 2 eV. The precursor's carbon has no sink in the model's main runs, so any that stays shuts the face, and limits the growth by assumption. A lack of deposition by the precursor alone, or a window's upper end, is therefore no sign that it's stable. In the other limit, if its carbon can also become graphite with no barrier, which may be too easy, the precursor alone first goes on depositing at 75 °C in rev-vdW-DF2. Only bare C atoms and chains become graphite, so any other fragments can jam the face, and delay that by over 100 K.", "rev-vdW-DF2": 0.0, "r²SCAN+rVV10": 0.0, "optB88-vdW": 0.0, "RPBE": 0.0}, {"member": "CH3CH2I and then H2", "note": "As the precursor lands, a ligand already lets go of much of its hold on the metal, so its binding includes that, and its first barriers aren't those of the whole molecule. Whether a search finds such a form is partly chance, and can make similar precursors' binding differ by over 2 eV. The precursor's carbon has no sink in the model's main runs, so any that stays shuts the face, and limits the growth by assumption. A lack of deposition by the precursor alone, or a window's upper end, is therefore no sign that it's stable. In the other limit, if its carbon can also become graphite with no barrier, which may be too easy, the precursor alone first goes on depositing at 75 °C in rev-vdW-DF2. Only bare C atoms and chains become graphite, so any other fragments can jam the face, and delay that by over 100 K.", "rev-vdW-DF2": 0.0, "r²SCAN+rVV10": 0.0, "optB88-vdW": 0.0, "RPBE": 0.0}, {"member": "CH3CH2OH", "note": "As the precursor lands, a ligand already lets go of much of its hold on the metal, so its binding includes that, and its first barriers aren't those of the whole molecule. Whether a search finds such a form is partly chance, and can make similar precursors' binding differ by over 2 eV. The precursor's carbon has no sink in the model's main runs, so any that stays shuts the face, and limits the growth by assumption. A lack of deposition by the precursor alone, or a window's upper end, is therefore no sign that it's stable. In the other limit, if its carbon can also become graphite with no barrier, which may be too easy, the precursor alone first goes on depositing at 75 °C in rev-vdW-DF2. Only bare C atoms and chains become graphite, so any other fragments can jam the face, and delay that by over 100 K.", "rev-vdW-DF2": 0.0, "r²SCAN+rVV10": 0.0, "optB88-vdW": 0.0, "RPBE": 0.0}, {"member": "CH3OH", "note": "As the precursor lands, a ligand already lets go of much of its hold on the metal, so its binding includes that, and its first barriers aren't those of the whole molecule. Whether a search finds such a form is partly chance, and can make similar precursors' binding differ by over 2 eV. The precursor's carbon has no sink in the model's main runs, so any that stays shuts the face, and limits the growth by assumption. A lack of deposition by the precursor alone, or a window's upper end, is therefore no sign that it's stable. In the other limit, if its carbon can also become graphite with no barrier, which may be too easy, the precursor alone first goes on depositing at 75 °C in rev-vdW-DF2. Only bare C atoms and chains become graphite, so any other fragments can jam the face, and delay that by over 100 K.", "rev-vdW-DF2": 0.0, "r²SCAN+rVV10": 0.0, "optB88-vdW": 0.0, "RPBE": 0.0}, {"member": "H2", "note": "As the precursor lands, a ligand already lets go of much of its hold on the metal, so its binding includes that, and its first barriers aren't those of the whole molecule. Whether a search finds such a form is partly chance, and can make similar precursors' binding differ by over 2 eV. The precursor's carbon has no sink in the model's main runs, so any that stays shuts the face, and limits the growth by assumption. A lack of deposition by the precursor alone, or a window's upper end, is therefore no sign that it's stable. In the other limit, if its carbon can also become graphite with no barrier, which may be too easy, the precursor alone first goes on depositing at 75 °C in rev-vdW-DF2. Only bare C atoms and chains become graphite, so any other fragments can jam the face, and delay that by over 100 K.", "rev-vdW-DF2": 0.0, "r²SCAN+rVV10": 0.0, "optB88-vdW": 0.0, "RPBE": 0.0}, {"member": "H2O", "note": "As the precursor lands, a ligand already lets go of much of its hold on the metal, so its binding includes that, and its first barriers aren't those of the whole molecule. Whether a search finds such a form is partly chance, and can make similar precursors' binding differ by over 2 eV. The precursor's carbon has no sink in the model's main runs, so any that stays shuts the face, and limits the growth by assumption. A lack of deposition by the precursor alone, or a window's upper end, is therefore no sign that it's stable. In the other limit, if its carbon can also become graphite with no barrier, which may be too easy, the precursor alone first goes on depositing at 75 °C in rev-vdW-DF2. Only bare C atoms and chains become graphite, so any other fragments can jam the face, and delay that by over 100 K. Near or below the simulated amounts of O*, DFT's layers rebuild the face or react, so their saturation is unsure, and a real face may go on reacting.", "rev-vdW-DF2": 0.0, "r²SCAN+rVV10": 0.0, "optB88-vdW": 0.0, "RPBE": 0.0}, {"member": "H2O2", "note": "With shared crowding, 0 K. The precursor's own deposition leaves 0 K of rev-vdW-DF2's window if its carbon can also become graphite with no barrier. At 400 °C rev-vdW-DF2 favours solid C after MoH2Cp2, by 1.32 eV an atom; and MoO2 after H2O2, by 1.44 eV an atom. The model keeps such atoms on top, for another dose to remove, so a real film may be less pure, or that solid. As the precursor lands, a ligand already lets go of much of its hold on the metal, so its binding includes that, and its first barriers aren't those of the whole molecule. Whether a search finds such a form is partly chance, and can make similar precursors' binding differ by over 2 eV. The precursor's carbon has no sink in the model's main runs, so any that stays shuts the face, and limits the growth by assumption. A lack of deposition by the precursor alone, or a window's upper end, is therefore no sign that it's stable. In the other limit, if its carbon can also become graphite with no barrier, which may be too easy, the precursor alone first goes on depositing at 75 °C in rev-vdW-DF2. Only bare C atoms and chains become graphite, so any other fragments can jam the face, and delay that by over 100 K. Near or below the simulated amounts of O*, DFT's layers rebuild the face or react, so their saturation is unsure, and a real face may go on reacting.", "rev-vdW-DF2": 50.0, "r²SCAN+rVV10": 0.0, "optB88-vdW": 25.0, "RPBE": 125.0}, {"member": "HCHO", "note": "As the precursor lands, a ligand already lets go of much of its hold on the metal, so its binding includes that, and its first barriers aren't those of the whole molecule. Whether a search finds such a form is partly chance, and can make similar precursors' binding differ by over 2 eV. The precursor's carbon has no sink in the model's main runs, so any that stays shuts the face, and limits the growth by assumption. A lack of deposition by the precursor alone, or a window's upper end, is therefore no sign that it's stable. In the other limit, if its carbon can also become graphite with no barrier, which may be too easy, the precursor alone first goes on depositing at 75 °C in rev-vdW-DF2. Only bare C atoms and chains become graphite, so any other fragments can jam the face, and delay that by over 100 K. In rev-vdW-DF2 the equations couldn't be integrated at some temperatures up to 400 °C, which count as giving no growth. Near or below the simulated amounts of C* and O*, DFT's layers rebuild the face or react, so their saturation is unsure, and a real face may go on reacting.", "rev-vdW-DF2": 0.0, "r²SCAN+rVV10": 0.0, "optB88-vdW": 0.0, "RPBE": 0.0}, {"member": "HCOOH", "note": "As the precursor lands, a ligand already lets go of much of its hold on the metal, so its binding includes that, and its first barriers aren't those of the whole molecule. Whether a search finds such a form is partly chance, and can make similar precursors' binding differ by over 2 eV. The precursor's carbon has no sink in the model's main runs, so any that stays shuts the face, and limits the growth by assumption. A lack of deposition by the precursor alone, or a window's upper end, is therefore no sign that it's stable. In the other limit, if its carbon can also become graphite with no barrier, which may be too easy, the precursor alone first goes on depositing at 75 °C in rev-vdW-DF2. Only bare C atoms and chains become graphite, so any other fragments can jam the face, and delay that by over 100 K.", "rev-vdW-DF2": 0.0, "r²SCAN+rVV10": 0.0, "optB88-vdW": 0.0, "RPBE": 25.0}, {"member": "HI and then H2", "note": "As the precursor lands, a ligand already lets go of much of its hold on the metal, so its binding includes that, and its first barriers aren't those of the whole molecule. Whether a search finds such a form is partly chance, and can make similar precursors' binding differ by over 2 eV. The precursor's carbon has no sink in the model's main runs, so any that stays shuts the face, and limits the growth by assumption. A lack of deposition by the precursor alone, or a window's upper end, is therefore no sign that it's stable. In the other limit, if its carbon can also become graphite with no barrier, which may be too easy, the precursor alone first goes on depositing at 75 °C in rev-vdW-DF2. Only bare C atoms and chains become graphite, so any other fragments can jam the face, and delay that by over 100 K.", "rev-vdW-DF2": 0.0, "r²SCAN+rVV10": 0.0, "optB88-vdW": 0.0, "RPBE": 0.0}, {"member": "N2H4", "note": "As the precursor lands, a ligand already lets go of much of its hold on the metal, so its binding includes that, and its first barriers aren't those of the whole molecule. Whether a search finds such a form is partly chance, and can make similar precursors' binding differ by over 2 eV. The precursor's carbon has no sink in the model's main runs, so any that stays shuts the face, and limits the growth by assumption. A lack of deposition by the precursor alone, or a window's upper end, is therefore no sign that it's stable. In the other limit, if its carbon can also become graphite with no barrier, which may be too easy, the precursor alone first goes on depositing at 75 °C in rev-vdW-DF2. Only bare C atoms and chains become graphite, so any other fragments can jam the face, and delay that by over 100 K. Near or below the simulated amounts of NH* and N*, DFT's layers rebuild the face or react, so their saturation is unsure, and a real face may go on reacting.", "rev-vdW-DF2": 0.0, "r²SCAN+rVV10": 0.0, "optB88-vdW": 0.0, "RPBE": 0.0}, {"member": "N2O", "note": "With shared crowding, 0 K. The precursor's own deposition leaves 0 K of rev-vdW-DF2's window if its carbon can also become graphite with no barrier. At 400 °C rev-vdW-DF2 favours solid C after MoH2Cp2, by 1.32 eV an atom; and MoO2 after N2O, by 1.63 eV an atom. The model keeps such atoms on top, for another dose to remove, so a real film may be less pure, or that solid. As the precursor lands, a ligand already lets go of much of its hold on the metal, so its binding includes that, and its first barriers aren't those of the whole molecule. Whether a search finds such a form is partly chance, and can make similar precursors' binding differ by over 2 eV. The precursor's carbon has no sink in the model's main runs, so any that stays shuts the face, and limits the growth by assumption. A lack of deposition by the precursor alone, or a window's upper end, is therefore no sign that it's stable. In the other limit, if its carbon can also become graphite with no barrier, which may be too easy, the precursor alone first goes on depositing at 75 °C in rev-vdW-DF2. Only bare C atoms and chains become graphite, so any other fragments can jam the face, and delay that by over 100 K. Near or below the simulated amounts of O*, DFT's layers rebuild the face or react, so their saturation is unsure, and a real face may go on reacting.", "rev-vdW-DF2": 50.0, "r²SCAN+rVV10": 0.0, "optB88-vdW": 25.0, "RPBE": 125.0}, {"member": "NH3", "note": "As the precursor lands, a ligand already lets go of much of its hold on the metal, so its binding includes that, and its first barriers aren't those of the whole molecule. Whether a search finds such a form is partly chance, and can make similar precursors' binding differ by over 2 eV. The precursor's carbon has no sink in the model's main runs, so any that stays shuts the face, and limits the growth by assumption. A lack of deposition by the precursor alone, or a window's upper end, is therefore no sign that it's stable. In the other limit, if its carbon can also become graphite with no barrier, which may be too easy, the precursor alone first goes on depositing at 75 °C in rev-vdW-DF2. Only bare C atoms and chains become graphite, so any other fragments can jam the face, and delay that by over 100 K.", "rev-vdW-DF2": 0.0, "r²SCAN+rVV10": 0.0, "optB88-vdW": 0.0, "RPBE": 0.0}, {"member": "NH3 and then H2", "note": "As the precursor lands, a ligand already lets go of much of its hold on the metal, so its binding includes that, and its first barriers aren't those of the whole molecule. Whether a search finds such a form is partly chance, and can make similar precursors' binding differ by over 2 eV. The precursor's carbon has no sink in the model's main runs, so any that stays shuts the face, and limits the growth by assumption. A lack of deposition by the precursor alone, or a window's upper end, is therefore no sign that it's stable. In the other limit, if its carbon can also become graphite with no barrier, which may be too easy, the precursor alone first goes on depositing at 75 °C in rev-vdW-DF2. Only bare C atoms and chains become graphite, so any other fragments can jam the face, and delay that by over 100 K.", "rev-vdW-DF2": 0.0, "r²SCAN+rVV10": 0.0, "optB88-vdW": 0.0, "RPBE": 0.0}, {"member": "O2", "note": "With shared crowding, 0 K. The precursor's own deposition leaves 0 K of rev-vdW-DF2's window if its carbon can also become graphite with no barrier. At 400 °C rev-vdW-DF2 favours solid C after MoH2Cp2, by 1.32 eV an atom; and MoO2 after O2, by 1.51 eV an atom. The model keeps such atoms on top, for another dose to remove, so a real film may be less pure, or that solid. With O2 or O3 alone, all 12 checked published processes of Co, Cu, Ni and W gave oxides, which can't grow in these cycles, so the growth of metallic Mo is probably false. As the precursor lands, a ligand already lets go of much of its hold on the metal, so its binding includes that, and its first barriers aren't those of the whole molecule. Whether a search finds such a form is partly chance, and can make similar precursors' binding differ by over 2 eV. The precursor's carbon has no sink in the model's main runs, so any that stays shuts the face, and limits the growth by assumption. A lack of deposition by the precursor alone, or a window's upper end, is therefore no sign that it's stable. In the other limit, if its carbon can also become graphite with no barrier, which may be too easy, the precursor alone first goes on depositing at 75 °C in rev-vdW-DF2. Only bare C atoms and chains become graphite, so any other fragments can jam the face, and delay that by over 100 K. Near or below the simulated amounts of O*, DFT's layers rebuild the face or react, so their saturation is unsure, and a real face may go on reacting.", "rev-vdW-DF2": 50.0, "r²SCAN+rVV10": 0.0, "optB88-vdW": 25.0, "RPBE": 125.0}, {"member": "O2 and then CH3OH", "note": "With shared crowding, 0 K. The precursor's own deposition leaves 25 K of rev-vdW-DF2's window if its carbon can also become graphite with no barrier. At 275 °C rev-vdW-DF2 favours solid C after MoH2Cp2, by 1.05 eV an atom; and MoO2 after O2, by 1.62 eV an atom; and MoC after CH3OH, by 0.34 eV an atom. The model keeps such atoms on top, for another dose to remove, so a real film may be less pure, or that solid. As the precursor lands, a ligand already lets go of much of its hold on the metal, so its binding includes that, and its first barriers aren't those of the whole molecule. Whether a search finds such a form is partly chance, and can make similar precursors' binding differ by over 2 eV. The precursor's carbon has no sink in the model's main runs, so any that stays shuts the face, and limits the growth by assumption. A lack of deposition by the precursor alone, or a window's upper end, is therefore no sign that it's stable. In the other limit, if its carbon can also become graphite with no barrier, which may be too easy, the precursor alone first goes on depositing at 75 °C in rev-vdW-DF2. Only bare C atoms and chains become graphite, so any other fragments can jam the face, and delay that by over 100 K. At 75 °C in rev-vdW-DF2, where no growth is given, Mo starts to deposit within 200 more cycles, though perhaps not as the pure film. A functional was run so long at one temperature at most, so growth may start late at others too. At 100 °C in rev-vdW-DF2; 100 to 125 °C in r²SCAN+rVV10; 100 °C in optB88-vdW the cycles don't settle, but swing, and their mean is given. Such swings need the model's uniform layer, and may not be real. Near or below the simulated amounts of O*, DFT's layers rebuild the face or react, so their saturation is unsure, and a real face may go on reacting.", "rev-vdW-DF2": 300.0, "r²SCAN+rVV10": 0.0, "optB88-vdW": 125.0, "RPBE": 300.0}, {"member": "O2 and then H2", "note": "With shared crowding, 0 K. The precursor's own deposition leaves 0 K of rev-vdW-DF2's window if its carbon can also become graphite with no barrier. At 400 °C rev-vdW-DF2 favours solid C after MoH2Cp2, by 1.32 eV an atom; and MoO2 after O2, by 1.51 eV an atom; and MoO2 after H2, by 0.09 eV an atom. The model keeps such atoms on top, for another dose to remove, so a real film may be less pure, or that solid. As the precursor lands, a ligand already lets go of much of its hold on the metal, so its binding includes that, and its first barriers aren't those of the whole molecule. Whether a search finds such a form is partly chance, and can make similar precursors' binding differ by over 2 eV. The precursor's carbon has no sink in the model's main runs, so any that stays shuts the face, and limits the growth by assumption. A lack of deposition by the precursor alone, or a window's upper end, is therefore no sign that it's stable. In the other limit, if its carbon can also become graphite with no barrier, which may be too easy, the precursor alone first goes on depositing at 75 °C in rev-vdW-DF2. Only bare C atoms and chains become graphite, so any other fragments can jam the face, and delay that by over 100 K. At 125 °C in r²SCAN+rVV10 the cycles don't settle, but swing, and their mean is given. Such swings need the model's uniform layer, and may not be real. Near or below the simulated amounts of O*, DFT's layers rebuild the face or react, so their saturation is unsure, and a real face may go on reacting.", "rev-vdW-DF2": 50.0, "r²SCAN+rVV10": 0.0, "optB88-vdW": 25.0, "RPBE": 125.0}, {"member": "O2 and then NH3", "note": "With shared crowding, 0 K. The precursor's own deposition leaves 0 K of rev-vdW-DF2's window if its carbon can also become graphite with no barrier. At 400 °C rev-vdW-DF2 favours solid C after MoH2Cp2, by 1.32 eV an atom; and MoO2 after O2, by 1.51 eV an atom; and MoO2 after NH3, by 1.24 eV an atom. The model keeps such atoms on top, for another dose to remove, so a real film may be less pure, or that solid. As the precursor lands, a ligand already lets go of much of its hold on the metal, so its binding includes that, and its first barriers aren't those of the whole molecule. Whether a search finds such a form is partly chance, and can make similar precursors' binding differ by over 2 eV. The precursor's carbon has no sink in the model's main runs, so any that stays shuts the face, and limits the growth by assumption. A lack of deposition by the precursor alone, or a window's upper end, is therefore no sign that it's stable. In the other limit, if its carbon can also become graphite with no barrier, which may be too easy, the precursor alone first goes on depositing at 75 °C in rev-vdW-DF2. Only bare C atoms and chains become graphite, so any other fragments can jam the face, and delay that by over 100 K. At 100 °C in r²SCAN+rVV10 the cycles don't settle, but swing, and their mean is given. Such swings need the model's uniform layer, and may not be real. Near or below the simulated amounts of O*, DFT's layers rebuild the face or react, so their saturation is unsure, and a real face may go on reacting.", "rev-vdW-DF2": 50.0, "r²SCAN+rVV10": 0.0, "optB88-vdW": 25.0, "RPBE": 125.0}, {"member": "O3", "note": "With shared crowding, 0 K. The precursor's own deposition leaves 0 K of rev-vdW-DF2's window if its carbon can also become graphite with no barrier. At 400 °C rev-vdW-DF2 favours solid C after MoH2Cp2, by 1.32 eV an atom; and MoO2 after O3, by 1.65 eV an atom. The model keeps such atoms on top, for another dose to remove, so a real film may be less pure, or that solid. With O2 or O3 alone, all 12 checked published processes of Co, Cu, Ni and W gave oxides, which can't grow in these cycles, so the growth of metallic Mo is probably false. As the precursor lands, a ligand already lets go of much of its hold on the metal, so its binding includes that, and its first barriers aren't those of the whole molecule. Whether a search finds such a form is partly chance, and can make similar precursors' binding differ by over 2 eV. The precursor's carbon has no sink in the model's main runs, so any that stays shuts the face, and limits the growth by assumption. A lack of deposition by the precursor alone, or a window's upper end, is therefore no sign that it's stable. In the other limit, if its carbon can also become graphite with no barrier, which may be too easy, the precursor alone first goes on depositing at 75 °C in rev-vdW-DF2. Only bare C atoms and chains become graphite, so any other fragments can jam the face, and delay that by over 100 K. Near or below the simulated amounts of O*, DFT's layers rebuild the face or react, so their saturation is unsure, and a real face may go on reacting.", "rev-vdW-DF2": 50.0, "r²SCAN+rVV10": 0.0, "optB88-vdW": 25.0, "RPBE": 125.0}, {"member": "O3 and then H2", "note": "With shared crowding, 0 K. The precursor's own deposition leaves 0 K of rev-vdW-DF2's window if its carbon can also become graphite with no barrier. At 400 °C rev-vdW-DF2 favours solid C after MoH2Cp2, by 1.32 eV an atom; and MoO2 after O3, by 1.65 eV an atom; and MoO2 after H2, by 0.09 eV an atom. The model keeps such atoms on top, for another dose to remove, so a real film may be less pure, or that solid. As the precursor lands, a ligand already lets go of much of its hold on the metal, so its binding includes that, and its first barriers aren't those of the whole molecule. Whether a search finds such a form is partly chance, and can make similar precursors' binding differ by over 2 eV. The precursor's carbon has no sink in the model's main runs, so any that stays shuts the face, and limits the growth by assumption. A lack of deposition by the precursor alone, or a window's upper end, is therefore no sign that it's stable. In the other limit, if its carbon can also become graphite with no barrier, which may be too easy, the precursor alone first goes on depositing at 75 °C in rev-vdW-DF2. Only bare C atoms and chains become graphite, so any other fragments can jam the face, and delay that by over 100 K. At 125 °C in r²SCAN+rVV10 the cycles don't settle, but swing, and their mean is given. Such swings need the model's uniform layer, and may not be real. Near or below the simulated amounts of O*, DFT's layers rebuild the face or react, so their saturation is unsure, and a real face may go on reacting.", "rev-vdW-DF2": 50.0, "r²SCAN+rVV10": 0.0, "optB88-vdW": 25.0, "RPBE": 125.0}, {"member": "chd", "note": "As the precursor lands, a ligand already lets go of much of its hold on the metal, so its binding includes that, and its first barriers aren't those of the whole molecule. Whether a search finds such a form is partly chance, and can make similar precursors' binding differ by over 2 eV. The precursor's carbon has no sink in the model's main runs, so any that stays shuts the face, and limits the growth by assumption. A lack of deposition by the precursor alone, or a window's upper end, is therefore no sign that it's stable. In the other limit, if its carbon can also become graphite with no barrier, which may be too easy, the precursor alone first goes on depositing at 75 °C in rev-vdW-DF2. Only bare C atoms and chains become graphite, so any other fragments can jam the face, and delay that by over 100 K.", "rev-vdW-DF2": 0.0, "r²SCAN+rVV10": 0.0, "optB88-vdW": 0.0, "RPBE": 0.0}], "agreement": {"margin": 25.0, "all methods but RPBE": {"on_each_member's_sign": {"agree": 0, "disagree": 0, "too_close_to_tell": 23}, "on_each_pair's_order": {"agree": 0, "disagree": 0, "too_close_to_tell": 253}}, "all methods": {"on_each_member's_sign": {"agree": 0, "disagree": 0, "too_close_to_tell": 23}, "on_each_pair's_order": {"agree": 0, "disagree": 0, "too_close_to_tell": 253}}, "r²SCAN+rVV10 against rev-vdW-DF2": {"on_each_member's_sign": {"agree": 0, "disagree": 0, "too_close_to_tell": 23}, "on_each_pair's_order": {"agree": 0, "disagree": 0, "too_close_to_tell": 253}, "mean_difference": -28.3, "mean_absolute_difference_as_percent_of_the_mean_size": 100.0, "mean_absolute_difference_in_changes_between_members_as_percent_of_their_mean_size": 100.0}, "optB88-vdW against rev-vdW-DF2": {"on_each_member's_sign": {"agree": 1, "disagree": 0, "too_close_to_tell": 22}, "on_each_pair's_order": {"agree": 22, "disagree": 0, "too_close_to_tell": 231}, "mean_difference": -15.2, "mean_absolute_difference_as_percent_of_the_mean_size": 53.8, "mean_absolute_difference_in_changes_between_members_as_percent_of_their_mean_size": 54.8}, "RPBE against rev-vdW-DF2": {"on_each_member's_sign": {"agree": 8, "disagree": 0, "too_close_to_tell": 15}, "on_each_pair's_order": {"agree": 127, "disagree": 0, "too_close_to_tell": 126}, "mean_difference": 23.9, "mean_absolute_difference_as_percent_of_the_mean_size": 84.6, "mean_absolute_difference_in_changes_between_members_as_percent_of_their_mean_size": 74.8}}}]}